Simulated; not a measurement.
{"formula": "PdV4S8", "space_group": "P6_3/mmc", "property": "orbital make-up of the electronic states", "method": {"name": "r²SCAN, with Löwdin's projections of the states", "program": "our DFT code", "known_error": "In our tests on 61 crystals, our DFT code and VASP agreed within 0.05 eV on a centre and 1 point on a share nine times in ten, but another choice of orbitals often changes a share by 10 to 60% of itself, and typically moves a centre by 0.1 eV, or by 0.3 for an early metal's d and 0.7 for a metal's p."}, "notes": ["Our DFT code projects the states on free atoms' orbitals, made orthogonal by Löwdin's method, and our own script averages over energy, so counts and shares are approximate.", "A shell's centre is the mean energy of the middle 80% of its filled states, over all its element's atoms, and its marks are the means around their 10% and 90% points. Its count includes its share of the bonds, so a formally empty shell has one too.", "Energies are from the Fermi level, and states are counted down to −12 eV, or −17 for V 3d and S 3p. A shell may have gaps between its marks, so its centre is a mean and needn't be a level. Weight in a distant band can pull a mark far out, and the centre too.", "Densities of states are of both spins, and are converged to about 5%, except beside narrow peaks and in dips. Those at the Fermi level are averaged over about 0.1 eV, so beside a steep edge they take in its tail.", "The rest of the states lies in shells that aren't named, such as most elements' outer s, or in no orbital, as between the atoms. Most metals' empty p shells aren't projected on, so their neighbours' counts and shares take in part of that weight.", "The remaining notes are on the crystal's structure and ground state.", "Without a U, r²SCAN can turn an insulating sulfide or selenide with moments into a metal, as r²SCAN did GaV₄S₈ in our tests, though most such metals had no gap in HSE06 either.", "r²SCAN can give a metal moments that are too large, or that the real one lacks, and can choose the wrong order."], "structure": {"cell": {"a": 6.419, "c": 12.128}, "sites": [["Pd", "2a", 0, 0, 0], ["V", "2b", 0, 0, 0.25], ["V", "6h", 0.4904, 0.9808, 0.25], ["S", "4f", "1/3", "2/3", 0.124], ["S", "12k", 0.1682, 0.3364, 0.6326]], "relaxed_in": "r²SCAN", "starting_structure": "a guess, made by putting other elements into a known structure and scaling its cell"}, "values": {"filled_shells": {"Pd 4d": {"electrons_per_atom": 8.8, "centre_eV": -3.52, "lower_mark_eV": -5.9, "upper_mark_eV": -1.4}, "V 3d": {"electrons_per_atom": 3.9, "centre_eV": -2.48, "lower_mark_eV": -6.9, "upper_mark_eV": -0.3}, "S 3p": {"electrons_per_atom": 4.4, "centre_eV": -3.87, "lower_mark_eV": -6.1, "upper_mark_eV": -1.6}}, "states_at_the_fermi_level_per_eV_per_atom": 0.47, "mean_states_per_eV_per_atom_in_ranges_from_the_fermi_level": {"−1.5 to 0 eV": 0.5, "−0.3 to 0 eV": 0.58, "0 to 0.3 eV": 0.43, "0 to 1.5 eV": 0.42}, "shares_at_the_fermi_level_percent": {"V 3d": 54, "S 3p": 26, "Pd 4d": 15, "the rest": 6}, "states_at_the_fermi_level_per_eV_per_atom_of_its_element": {"Pd 4d": 0.9, "V 3d": 0.81, "S 3p": 0.19}}, "ground_state": {"method": "r²SCAN", "program": "our DFT code", "energy_above_hull_meV_per_atom": 63, "magnetic_order": "antiferromagnetic"}, "notes_on_the_results": {"notes": ["Within 1.5 eV of the Fermi level the density of states, per eV and atom and averaged over about 0.1 eV, is highest (0.97) at +1.35 eV. Within 1.5 eV of the Fermi level it is lowest (0.11) at +0.85 eV.", "The remaining notes are on the crystal's structure and ground state.", "Another structure of this formula, one built by analogy in space group P-1, lies 32 meV per atom below the crystal."]}, "run_times": {"this_property": ["Our DFT code, r²SCAN single point with density of states (26 atoms, 147 k-points, 864-point k-mesh for the density of states, spin-polarised): 6.7 min on 16 vCPUs (Intel Xeon)."]}}